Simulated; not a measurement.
{"reaction": "Ru(CH3)Cp(CO) + SiH2Cl2 → Ru(SiH2Cl)(CH3)CpCl(CO)", "what": "Oxidative addition in the gas: the metal inserts into the Si–Cl bond of SiH2Cl2.", "abbreviations": {"Cp": "cyclopentadienyl, C5H5"}, "about": "One reaction of two uncharged molecules in the gas. The first is a precursor for atomic layer or chemical vapour deposition, a fragment of one or the product of its earlier exchanges, and the other a co-reactant, etchant, by-product or radical that it may meet. Such reactions run where doses overlap, and are only analogues of those on a surface. The reaction was listed by rule, so the same pair may react faster in another way, and its molecules may never have been made. Each is taken as a monomer, though some, such as BH3 and many of Al's, dimerise. Formulas show which atoms are joined, and no multiple bonds.", "method": {"program": "PySCF 2.15.1, in Gaussian basis sets with density fitting. Elements beyond Kr have scalar-relativistic core potentials, and lighter ones no relativity.", "search": "The learned potential OrbMol-v2 searched each molecule's shapes, conformers and spins. It sought the path from random guesses with the bonds half made, and by drawing the free molecules together, and followed each saddle down on both sides. Isomers of one complex are taken to interconvert freely.", "structures": "The lowest few forms of each molecule and the lowest path's saddles were relaxed in ωB97X-D3(BJ), in def2-TZVP with def2-SVP on C and H. So were that path's intermediates, and the reactants' complex and the deepest one where the potential binds them by over 34 kJ/mol, in one whole spin. That functional also gave the harmonic vibrations (by finite differences), the dipoles, the Mayer bond orders and the Hirshfeld charges, whose free atoms are spherical, spin-restricted Hartree–Fock ones.", "energies": "Single points on those structures in def2-TZVPD, with no counterpoise correction. ωB97M-V is the main method, and each molecule has the spin that is lowest in it. Open shells are unrestricted, and so is a singlet saddle, pair's complex or molecule with a partly filled d shell, where ωB97X-D3(BJ) finds that lower. Those states were tested for stability only in that functional, from which the others start. The d⁰ molecules of Cr, Ru and Os were tested too, unless a doubt says otherwise, but are taken as open shells only where all four functionals prefer that by 8 kJ/mol or more, since exact exchange favours it. Other singlet molecules are restricted and untested. r²SCAN has no exact exchange, and usually puts barriers too low. Spin–orbit coupling is left out, but for the levels of free O, OH and halogen atoms, which are from separate first-order PBE0 runs in our DFT code.", "thermal_terms": "Ideal gases at 1 bar, of rigid rotors with unscaled harmonic vibrations, each in one conformer. The entropy of modes under about 100 cm⁻¹ is damped by Grimme's formula. All the methods share these terms.", "rates": "Transition-state theory from the free reactants over each saddle, with Eckart's tunnelling. That is in series with their meeting, as hard spheres 5 Å across, and with the products' parting, by detailed balance with such a meeting (or for a single product, with its falling apart at kT/h). They're forward rates, in the limit of high pressure, with any complex in a steady state. An error of 10 kJ/mol changes one eightfold at 300 °C. The shared entropies' error can be tenfold too, and isn't in the spread."}, "known_errors": ["Against measurements on small molecules, ωB97M-V missed three of our five marks. Its reaction enthalpies are off by 7 kJ/mol on average (8%) in 27 cases with no transition metal, which passed, and by 20 (24%) in 14 with one, which missed. Its 16 rates of abstraction are off threefold on average, which passed. Its 12 other rates are off twentyfold, and their changes between like cases by 106%, which missed. The worst are its only two of transition metals: Ti(NMe2)4 with NH3 is ten million times too slow, for no known reason, and Fe(CO)4 with H2, which changes spin, 20,000 times too fast. Its 20 activation energies are off by 7 kJ/mol (42%), which missed. In that order CCSD(T), which lacks that Ti case, is off by 6%, 16%, elevenfold, eightfold and 21%. Four more cases have no calculated rate. Nearly all the rates are of silanes and germanes, and none is of Mo, W, Ru, Rh or Ir, nor of an exchange between centres, a silylation, an addition to an oxo or a transfer of O.", "In 47 random cases with a rate, most of them small, a separate search from other random starts gave one over ten times higher in 1 (2%), by 300,000 times, and over ten times lower in 2.", "DFT refines only the potential's lowest saddle for a stage, unless that fails. "], "molecules": {"Ru(CH3)Cp(CO)": {"spin": "singlet", "charges_e": ["Ru +0.32"], "dipole_D": 2.62, "symmetry_number": 1}, "SiH2Cl2": {"spin": "singlet", "reacting_bonds": ["Si–Cl 2.04 Å, order 1.18"], "charges_e": ["Si +0.35"], "dipole_D": 1.23, "symmetry_number": 2}, "Ru(SiH2Cl)(CH3)CpCl(CO)": {"spin": "singlet", "reacting_bonds": ["Ru–Si 2.40 Å, order 0.70", "Ru–Cl 2.39 Å, order 0.70"], "charges_e": ["Ru +0.35"], "dipole_D": 5.4, "symmetry_number": 1}}, "the_parted_bond_in_the_product": "Si–Cl 2.48 Å, order 0.41", "reaction_enthalpy_at_298_K_kJ_mol": {"ωB97M-V": -94.5, "PW6B95-D3(BJ)": -97.5, "PBE0-D3(BJ)": -104.1, "r²SCAN-D4": -103.0, "range": "9.6 kJ/mol, 10% of their mean size", "signs": "agree"}, "of_which_zero_point_kJ_mol": 13.4, "reaction_entropy_at_298_K_J_mol_K": -199.0, "ωB97M-V_reaction_free_energy_at_1_bar_kJ_mol": {"100 °C": -20.1, "200 °C": -0.2, "300 °C": 19.6, "400 °C": 39.2}, "paths": [{"whole_spin": "singlet", "tries": 176, "path": "The lowest found. A lower one may exist.", "stages": [{"saddle_between": "the reactants' complex and the product, by descents on the potential, whose saddle is like this one", "imaginary_mode_cm-1": "79i", "enthalpy_over_the_free_reactants_at_298_K_kJ_mol": {"ωB97M-V": -44.8, "PW6B95-D3(BJ)": -48.8, "PBE0-D3(BJ)": -54.4, "r²SCAN-D4": -53.2, "range": "9.6 kJ/mol, 19% of their mean size", "signs": "agree"}, "of_which_zero_point_kJ_mol": 9.6, "entropy_at_298_K_J_mol_K": -202.2, "parting": ["Si–Cl 2.14 Å, order 0.87"], "forming": ["Ru–Si 2.70 Å, order 0.35", "Ru–Cl 2.42 Å, order 0.51"], "charge_on_the_first_reactants_atoms_e": 0.11, "structure_Å": "Ru 0.00 0.00 0.00; C 2.00 0.67 0.21; H 2.73 -0.10 -0.05; H 2.20 1.56 -0.41; H 2.15 0.95 1.27; C -2.02 0.70 -0.52; H -2.57 0.30 -1.37; C -1.07 1.80 -0.57; H -0.82 2.40 -1.44; C -0.62 2.03 0.77; H 0.12 2.77 1.07; C -1.20 1.05 1.61; H -1.01 0.94 2.68; C -2.07 0.23 0.81; H -2.69 -0.59 1.18; C 0.60 -0.53 -1.66; O 0.96 -0.77 -2.73; Cl 0.76 -1.84 1.38; Si -0.60 -2.63 -0.07; H 0.24 -3.08 -1.19; H -1.97 -2.25 -0.45; Cl -1.06 -4.38 0.97"}], "lowest_complexes_found": [{"what": "the reactants' complex", "enthalpy_over_the_free_reactants_at_298_K_kJ_mol": {"ωB97M-V": -176.4, "PW6B95-D3(BJ)": -171.0, "PBE0-D3(BJ)": -187.0, "r²SCAN-D4": -185.5, "range": "16.0 kJ/mol, 9% of their mean size", "signs": "agree"}, "entropy_at_298_K_J_mol_K": -195.3, "parting": ["Si–Cl 2.08 Å, order 1.08"], "forming": ["Ru–Si 2.31 Å, order 0.86", "Ru–Cl 3.60 Å, order 0.04"], "other_bonds_between_the_two": ["Ru–H 1.60 Å, order 0.62"], "charge_on_the_first_reactants_atoms_e": 0.22}]}], "rates": {"°C": [100, 200, 300, 400], "log10_rate_constant_cm3_per_molecule_and_s": {"ωB97M-V": [-10.8, -11.9, -12.6, -13.1], "PW6B95-D3(BJ)": [-10.3, -11.4, -12.2, -12.8], "PBE0-D3(BJ)": [-9.8, -10.8, -11.7, -12.3], "r²SCAN-D4": [-9.9, -11.0, -11.8, -12.4], "range": [1.0, 1.1, 0.9, 0.8]}, "ωB97M-V_log10_chance_per_collision": [-1.2, -2.4, -3.1, -3.6], "ωB97M-V_limited_at_300_°C_by": "a saddle", "ωB97M-V_tunnelling_factor_at_the_highest_saddle": [1.0, 1.0, 1.0, 1.0]}, "doubts": ["A single product has to lose its energy in collisions, so at a reactor's low pressure the rate can be far lower, or the product may fall apart in another way.", "Some of these results are doubtful; see the notes after them."], "notes_on_the_results": {"doubts": ["On the potential the singlet saddle's descent towards the products stops in a strained form, about 22 kJ/mol over them. The way between the two wasn't sought, so the barrier may be higher.", "Its highest saddle lies below the free reactants in electronic energy, where transition-state theory overstates the rate. No barrier was sought on the way into the complex before it.", "At 100 °C and 1 bar a complex's free energy in ωB97M-V is 83 kJ/mol under both the free reactants' and the products'. So once collisions have cooled it the pair can be held there, and the products may come far more slowly than this rate, which counts only free reactants.", "In the product the parted bond is only 0.44 Å longer than it was, so some of it remains, as a bridge or as in a σ complex."]}, "run_times": ["search over shapes, conformers and spins, with the learned potential OrbMol-v2, 3 runs (5 to 22 atoms): 13 to 178 s each on 4 vCPUs (AMD EPYC, Intel Xeon).", "ωB97X-D3(BJ) relaxations and vibrations, and single points in four functionals, in PySCF (17 atoms): 2,009 s on 8 vCPUs (AMD EPYC).", "ωB97X-D3(BJ) relaxations and vibrations, and single points in four functionals, in PySCF (5 atoms): 66 s on 4 vCPUs (AMD EPYC).", "ωB97X-D3(BJ) relaxations and vibrations, and single points in four functionals, in PySCF (22 atoms): 2,312 s on 16 vCPUs (AMD EPYC).", "search for a reaction's path, with the learned potential OrbMol-v2, 2 runs (22 atoms): 630 to 785 s each on 16 vCPUs (AMD EPYC).", "ωB97X-D3(BJ) saddle search and vibrations, and single points in four functionals, in PySCF (22 atoms): 1,869 s on 16 vCPUs (AMD EPYC).", "ωB97X-D3(BJ) relaxation of a complex, its vibrations, and single points in four functionals, in PySCF (22 atoms): 3,098 s on 16 vCPUs (AMD EPYC)."]}